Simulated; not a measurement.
{"formula": "BaIrH5", "space_group": "Pna2_1", "property": "Bader charges", "method": {"name": "r²SCAN, with Bader's analysis of the density", "program": "our DFT code", "known_error": "In our tests on over 100 crystals, our DFT code's and VASP's mean charges of an element differed by 0.01 e in the median, and by about 0.3 e at most, in perchlorates, where our DFT code's match a calculation with all the electrons."}, "notes": ["Sites are numbered by element in the order of the structure's list, and are given only where an element's atoms differ by 0.05 e or more.", "A Bader charge is not an oxidation state: in a salt it's usually smaller, and in an alloy it also counts how the atoms share the space.", "Our own script averages the atoms' charges, and gives any maximum of the density on a bond between two like atoms of a non-metal or metalloid to those atoms.", "The values leave out spin–orbit coupling.", "The remaining notes are on the crystal's structure and ground state.", "The gap in r²SCAN is typically 20 to 30% too narrow, by our tests.", "With spin–orbit coupling a gap in r²SCAN is usually too narrow, so it needn't be nearer the real one than the gap without."], "structure": {"cell": {"a": 9.578, "b": 6.847, "c": 4.934}, "sites": [["Ba", "4a", 0.1869, 0.1466, 0], ["Ir", "4a", 0.0433, 0.6474, 0.0088], ["H", "4a", 0.0208, 0.5554, 0.3375], ["H", "4a", 0.0783, 0.7885, 0.7541], ["H", "4a", 0.089, 0.8206, 0.2156], ["H", "4a", 0.1167, 0.2664, 0.5058], ["H", "4a", 0.2051, 0.551, 0.0027]], "relaxed_in": "r²SCAN", "starting_structure": "a guess, made by putting other elements into another crystal's structure, and relaxing or resizing it with learned potentials"}, "values": {"mean_charges_e": {"Ba": 1.53, "Ir": 0.17, "H": -0.34}, "charges_of_unlike_sites_e": {"H1": -0.29, "H2": -0.32, "H3": -0.33, "H4": -0.35, "H5": -0.41}, "mean_basin_volumes_Å3": {"Ba": 25.4, "Ir": 19.8, "H": 7.1}}, "ground_state": {"method": "r²SCAN", "program": "our DFT code", "energy_above_hull_meV_per_atom": 0, "magnetic_order": "none"}, "run_times": {"this_property": ["Our DFT code, r²SCAN single point with Bader charges (28 atoms, 120 k-points): 23 s on 16 vCPUs (Intel Xeon)."]}}